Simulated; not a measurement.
{"film": "amorphous Ga–Zn oxide (Ga:Zn = 1:1)", "defect": "one added Cl", "series": "Added Cl atoms in amorphous Ga–Zn oxide (Ga:Zn = 1:1), from site to site", "method": "Plane-wave PAW DFT in our DFT code, at the one k-point (¼, ¼, ¼) and at the film's own fixed lattice. r²SCAN found the structures, with the middle of a smooth cutoff at 330 eV in the searches and then at 540 eV. HSE06, DD-PBE0 and HISS are single points at those structures, at 510 eV. DD-PBE0 has 1/ε∞ = 0.306 of exact exchange, by the film's calculated ε∞, and HISS is a double range-separated hybrid. An even number of electrons was relaxed without spin, and then tested for a lower magnetic state in r²SCAN, but not in the hybrids. \"HSE06, relaxed\" is no single point, but has each structure converged again in HSE06. At each charge DFT relaxed starting structures about the site. Where a first round of those gave a form of the wanted sort, with an even number of electrons, a learned potential proposed more. The lowest form of that sort was taken, which needn't be the lowest in the cell. Where hops were searched, it then settled, step by step, into any lower minimum that it reaches with its charge kept, either over less than 0.2 eV or, if that minimum is no hop away, by a way no higher than its lowest hop. The film wasn't annealed about it. Only the ion Cl⁻ was searched, between the film's atoms or in the place of an O that it pushes out. The first starts lay within about 3.5 Å of the chosen O, and were followed wherever they relaxed to. A hop moves the defect by over 1.5 Å, or changes which anions are bonded to each other. It keeps its charge all the way, and in r²SCAN has a barrier back of at least 0.15 eV. Ways on which the charge leaves for a band weren't aimed at, and don't count. A move of under 2.5 Å counts only if the ion both loses a metal and gains one. Changing places with an O was hardly searched. A hop may only cross the void that it's in, and leaving that can take several times as much, so the lowest doesn't show how mobile it is. A hop's barrier is r²SCAN's highest saddle over the start, with no zero-point energy or correction for images. Where it has several, those within 0.1 eV of that one were tested too, and some lower ones, as where its prefactor is large. Its rate adds the waiting time over any of them that lengthens the wait by a quarter or more in some method. An untested one may still be the slowest. A rate is along that one way, and counts no time in any minimum but the start. A hop's end may fall further. A single hop may be undone, so these aren't the activation energies of diffusion. Climbing-image nudged elastic bands (NEBs) ran towards the likeliest neighbouring minima. A saddle was sought at each hump, and any that converged was relaxed down both sides, until saddles, or NEBs with no hump, joined the two ends, or a few rounds had run. The lowest hops found are given, with each sort of end in turn. Rates are from harmonic transition-state theory with quantum modes and no thermal expansion, times Skodje and Truhlar's tunnelling factor for a parabolic barrier. A prefactor is one saddle's rate divided by exp(−barrier/kT), so it includes the zero-point energy, which the barrier leaves out. Every method's rate has r²SCAN's prefactor, in which any other mode within 15 cm⁻¹ of zero counts as 15. The modes are the whole cell's, at the lower cutoff. Structures and charges are r²SCAN's. A way that was still unjoined after a few rounds of NEBs was dropped, unless those put it under every joined hop, in which case more were run. In, Ga and Zn count as bonded to O, F or N within 2.65, 2.35 and 2.5 Å, and to Cl within 0.35 more. Two anions are bonded within 2.1 Å, or 2.3 with Cl. A metal's count of O leaves out an added O₂. Its bond to O is broken or made if it passes that length by 0.15 Å on both sides.", "film's_making": "The film is modelled by 8 cubic, periodic and stoichiometric cells of 162 atoms, with no surface and no hydrogen of their own. A learned potential cooled each from a melt, at 10 K/ps from 1,900 to 700 K, at no pressure. r²SCAN relaxed the cells to zero pressure, though a cube keeps a shear stress of about 1 GPa, and aged them: it put a vacancy (neutral, and +2) or a proton at each O, or a hydride beside each metal atom, relaxed, undid that and relaxed again, and kept any form that was over 0.04 eV lower with no O–O or metal–metal bond. A wider search can still find lower ones. A sputtered or ALD film isn't made so, and its structure may differ.", "known_errors": "At 14 sites of seven such defects in two compositions, r²SCAN's search was repeated with about twice the starts and paths. Two, of F and Cl in an O's place, found lower starts and hadn't ended. Of the others' 14 lowest barriers, eight stayed within 0.05 eV, and six fell, by 3 to 23%, so a lower hop is often missed. Converged again in cells four times as large, in r²SCAN at the lower cutoff, 13 barriers moved by 0.06 eV (root mean square; 4% of their mean), and one of them by about 20%. Another, which moves 26 atoms, didn't converge there. At the same structures, 94 r²SCAN barriers, none of them O₂'s, differed in VASP by 0.05 eV (root mean square; 4% of their mean), and the oxide ion's by 9%. Against the RPA at the same structures, 131 barriers of F, Cl, N₂ and the oxide ion differed by 8% in r²SCAN, 4% in HSE06, 5% in DD-PBE0 and 14% in HISS (root mean squares, over their mean of 1.3 eV). These defects' prefactors weren't tested, and nor was the harmonic approximation.", "lab_check": "We know of no measured barrier or rate that is surely this defect's, so these values are unchecked.", "cell": {"atoms": "Ga36 Zn36 O90", "side_Å": 12.71, "film's_density_g/cm³": 5.17}, "site": "cell 3, site 78, an O that was chosen at random, apart from its cell's others", "charges": [{"charge": "−1", "start": {"it_is": "a chloride ion", "its_anions": [{"atom": "Cl", "its_metals_(and_how_many_O_each_has)": "Zn at 2.19 Å (3 O), Zn at 2.84 Å (4 O)", "Bader_charge_e": -0.66}]}, "search": "21 relaxations at neighbouring places, 29 NEBs and 10 saddles, some of which may be the same", "hops": [{"hop": "Cl moves to another place", "its_move_Å": 2.48, "its_metals": {"kept": "none", "lost": "Zn2", "gained": "Zn3"}, "saddles_on_the_way": 1, "film's_change": {"furthest_move": "Cl by 2.48 Å", "move_over_0.5_Å": "1 Cl, 3 O and 2 Zn", "bonds_broken": "3 Zn–O", "bonds_made": "2 Ga–O and 3 Zn–O"}, "saddle": {"its_unstable_mode_moves_most": "Cl", "its_anions": [{"atom": "Cl", "its_metals_(and_how_many_O_each_has)": "Zn at 2.38 Å (4 O), Zn at 2.45 Å (4 O)", "Bader_charge_e": -0.67}], "atoms_within_3.5_Å_of_the_moving_Cl_xyz": "Cl 0.00 0.00 0.00; Zn -2.27 -0.70 0.14; Zn 0.29 -1.28 2.08; O -1.44 -2.10 1.52; O 1.43 0.17 2.72; O 1.35 1.44 -2.39; O 1.51 -1.80 -2.04; O -2.96 0.46 -1.31; Zn 0.10 -2.94 -1.44; Zn 2.75 1.41 -1.11; Zn 1.61 2.04 2.07; O -2.75 0.32 1.83; Ga 1.28 -0.25 -3.05; O 3.33 -0.30 -0.44", "imaginary_wavenumber_cm⁻¹": 62}, "end": {"it_is": "a chloride ion", "its_anions": [{"atom": "Cl", "its_metals_(and_how_many_O_each_has)": "Zn at 2.36 Å (4 O), Zn at 2.38 Å (3 O), Zn at 2.56 Å (4 O)", "Bader_charge_e": -0.63}]}, "end_over_the_start_eV": {"r²SCAN": 0.93, "HSE06": 0.94, "DD-PBE0": 0.93, "HISS": 1.03, "HSE06, relaxed": 0.93}, "barrier_eV": {"r²SCAN": 1.11, "HSE06": 1.13, "DD-PBE0": 1.13, "HISS": 1.22, "HSE06, relaxed": 1.13}, "barrier's_range_across_methods": {"eV": 0.11, "percent_of_their_mean": 9}, "zero-point_change_eV": 0.01, "rates": {"100 °C": {"prefactor_THz": 1.4, "log10_of_the_rate_per_second": {"r²SCAN": -2.9, "HSE06": -3.1, "DD-PBE0": -3.1, "HISS": -4.3, "HSE06, relaxed": -3.2}, "range_in_decades": 1.4}, "250 °C": {"prefactor_THz": 1.4, "log10_of_the_rate_per_second": {"r²SCAN": 1.4, "HSE06": 1.3, "DD-PBE0": 1.3, "HISS": 0.4, "HSE06, relaxed": 1.2}, "range_in_decades": 1.0}, "400 °C": {"prefactor_THz": 1.4, "log10_of_the_rate_per_second": {"r²SCAN": 3.8, "HSE06": 3.7, "DD-PBE0": 3.7, "HISS": 3.0, "HSE06, relaxed": 3.7}, "range_in_decades": 0.8}}}, {"hop": "Cl moves to another place", "its_move_Å": 5.48, "its_metals": {"kept": "none", "lost": "Zn2", "gained": "Zn2"}, "saddles_on_the_way": 3, "film's_change": {"furthest_move": "Cl by 5.48 Å", "move_over_0.5_Å": "1 Cl, 3 O and 4 Zn", "bonds_broken": "1 Ga–O and 4 Zn–O", "bonds_made": "4 Zn–O"}, "saddle": {"its_unstable_mode_moves_most": "Cl", "its_anions": [{"atom": "Cl", "its_metals_(and_how_many_O_each_has)": "Zn at 2.27 Å (3 O), Zn at 2.38 Å (4 O), Zn at 2.54 Å (4 O), Zn at 2.82 Å (4 O)", "Bader_charge_e": -0.65}], "atoms_within_3.5_Å_of_the_moving_Cl_xyz": "Cl 0.00 0.00 0.00; Zn -1.89 -1.26 0.06; Zn -0.66 1.10 2.00; Zn 2.02 1.52 -0.19; O -1.70 -0.64 2.04; Zn 0.94 -0.51 -2.61; O 0.97 2.34 1.27; O 1.46 1.21 -2.18; O 1.76 -1.88 -1.34; O -0.61 -1.60 -2.40; O 3.14 0.07 0.41; Ga 0.30 -2.94 -1.41; O -3.30 -0.21 -0.69; Zn -0.40 -1.92 2.76", "imaginary_wavenumber_cm⁻¹": 72}, "end": {"it_is": "a chloride ion", "its_anions": [{"atom": "Cl", "its_metals_(and_how_many_O_each_has)": "Zn at 2.45 Å (3 O), Zn at 2.47 Å (4 O)", "Bader_charge_e": -0.69}]}, "end_over_the_start_eV": {"r²SCAN": 0.99, "HSE06": 1.03, "DD-PBE0": 1.08, "HISS": 1.19, "HSE06, relaxed": 1.04}, "barrier_eV": {"r²SCAN": 2.16, "HSE06": 2.26, "DD-PBE0": 2.29, "HISS": 2.4, "HSE06, relaxed": 2.26}, "barrier's_range_across_methods": {"eV": 0.24, "percent_of_their_mean": 11}, "zero-point_change_eV": -0.01, "rates": {"100 °C": {"prefactor_THz": 0.98, "log10_of_the_rate_per_second": {"r²SCAN": -17.2, "HSE06": -18.5, "DD-PBE0": -19.0, "HISS": -20.5, "HSE06, relaxed": -18.5}, "range_in_decades": 3.2}, "250 °C": {"prefactor_THz": 0.97, "log10_of_the_rate_per_second": {"r²SCAN": -8.9, "HSE06": -9.7, "DD-PBE0": -10.1, "HISS": -11.2, "HSE06, relaxed": -9.8}, "range_in_decades": 2.3}, "400 °C": {"prefactor_THz": 0.96, "log10_of_the_rate_per_second": {"r²SCAN": -4.2, "HSE06": -4.9, "DD-PBE0": -5.2, "HISS": -6.0, "HSE06, relaxed": -4.9}, "range_in_decades": 1.8}}}], "barriers_of_the_other_hops_that_were_found,_in_r²SCAN_at_the_lower_cutoff_eV": [2.34, 2.4, 2.59, 3.02]}], "note_on_the_runs": "A run of rough relaxations has up to four, with the time of all and the steps of the longest.", "run_times": ["rough r²SCAN relaxations of a search, in our DFT code, 6 runs (163 atoms): 195 to 1,061 s each on 4 vCPUs (AMD EPYC, Intel Xeon).", "rough r²SCAN bands, with their saddles and descents, in our DFT code, 29 runs (163 atoms): 135 to 3,858 s each on 4 vCPUs (AMD EPYC, AMD EPYC 9755, Intel Xeon).", "r²SCAN saddle search and single point, in our DFT code, 2 runs (163 atoms): 259 to 323 s each on 8 vCPUs (AMD EPYC 9755, Intel Xeon 6975P-C).", "single points in HSE06, DD-PBE0, HISS, with the search for lower states, in our DFT code, 4 runs (163 atoms): 39 to 54 s each on one H100.", "HSE06 saddle search and single point, in our DFT code, 2 runs (163 atoms): 29 to 38 s each on one H100.", "r²SCAN relaxation and single point, in our DFT code, 2 runs (163 atoms): 243 to 295 s each on 8 vCPUs (AMD EPYC 9755).", "HSE06 relaxation and single point, in our DFT code, 2 runs (163 atoms): 20 to 23 s each on one H100.", "the whole cell's rough r²SCAN force constants, by finite differences, in our DFT code, 3 runs (163 atoms): 153 to 180 s each on one H100."]}